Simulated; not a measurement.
{"formula": "SrNi5Sn3", "space_group": "Cmcm", "property": "plasma frequency and Fermi velocity", "method": {"name": "r²SCAN", "program": "The DFT code and BoltzTraP2 26.3.1", "known_error": "In our tests on 28 metals, its plasma frequencies missed the measured ones by 13% in the median and were mostly too high, most of all in the magnets Fe and FeSn, at 1.7 and 2.6 times the measured."}, "notes": ["BoltzTraP2 interpolated the bands from 795 irreducible k-points. The sums over the Fermi surface are at 300 K, without spin–orbit coupling. The plasma frequency is Drude's, unscreened. All electrons are taken to have one mean free path λ, which isn't calculated. Correlations that make electrons heavier are left out."], "values": {"plasma_frequency_eV": 2.82, "rms_fermi_velocity_1e5_m_per_s": 3.1, "resistivity_times_mean_free_path_1e-16_ohm_m2": 21.2, "lowest_plasma_frequency_eV": 2.32, "highest_plasma_frequency_eV": 3.53, "resistivity_times_mean_free_path_along_best_axis_1e-16_ohm_m2": 14.3, "resistivity_times_mean_free_path_along_worst_axis_1e-16_ohm_m2": 29.0}, "structure": {"cell": {"a": 4.055, "b": 12.811, "c": 12.384}, "sites": [["Sr", "4c", 0, 0.1984, 0.25], ["Ni", "4a", 0, 0, 0], ["Ni", "8f", 0, 0.1785, 0.573], ["Ni", "8f", 0, 0.4555, 0.1389], ["Sn", "4c", 0, 0.9213, 0.25], ["Sn", "8f", 0, 0.3702, 0.5437]], "relaxed_in": "r²SCAN", "starting_structure": "a guess, made by putting other elements into a known structure and scaling its cell"}, "ground_state": {"method": "r²SCAN", "program": "dft", "energy_above_hull_meV_per_atom": 70, "magnetic_order": "none"}, "notes_on_the_results": {"notes": ["The plasma frequency is 3.53 eV along a, 2.46 along b and 2.32 along c, with a root mean square of 2.82. On their own k-mesh, these sums have 0.57 states per eV and atom at the Fermi level.", "The resistivity times λ is 14.3 × 10⁻¹⁶ Ω m² along a, 26.9 along b and 29.0 along c, with a harmonic mean of 21.2."]}, "run_times": {"this_property": ["r²SCAN single point with band energies, 8 runs (18 atoms, 180 k-points): from 22 s (bands at 398 k-points) to 96 s (bands at 339 k-points) on 16 vCPUs, summing to 5.7 min.", "BoltzTraP2, band interpolation and Boltzmann transport, 4 runs (18 atoms): from 3 s (9 bands, 54 irreducible k-points) to 6 s (10 bands, 795 irreducible k-points) on 4 vCPUs (AMD EPYC), summing to 16 s.", "Together these used 93 vCPU-minutes."]}}